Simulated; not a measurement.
{"formula": "Cs2KThAt6", "space_group": "P4/mmm", "property": "orbital make-up of the electronic states", "method": {"name": "r²SCAN+rVV10, with Löwdin's projections of the states", "program": "our DFT code", "known_error": "In our tests on 61 crystals, our DFT code and VASP agreed within 0.05 eV on a centre and 1 point on a share nine times in ten, but another choice of orbitals often changes a share by 10 to 60% of itself, and typically moves a centre by 0.1 eV, or by 0.3 for an early metal's d and 0.7 for a metal's p."}, "notes": ["Our DFT code projects the states on free atoms' orbitals, made orthogonal by Löwdin's method, and our own script averages over energy, so counts and shares are approximate.", "A shell's centre is the mean energy of the middle 80% of its filled states, over all its element's atoms, and its marks are the means around their 10% and 90% points. Its count includes its share of the bonds, so a formally empty shell has one too.", "Densities of states are of both spins, and are converged to about 5%, except beside narrow peaks and in dips. Those at the Fermi level are averaged over about 0.1 eV, so beside a steep edge they take in its tail.", "The empty d shells of Cs and K aren't projected on, though those of Ca, Sr and Ba are. So the other atoms' figures take in part of that weight, and can read up to about a fifth higher than they would beside one of those three.", "The rest of the states lies in shells that aren't named, such as most elements' outer s, or in no orbital, as between the atoms. Most metals' empty p shells aren't projected on, so their neighbours' counts and shares take in part of that weight.", "The d shell of Th is wide enough to take in part of the neighbours' states, so its weight in the filled states and at the Fermi level can be too high.", "The f shell of Th is empty in the free atom, so its count is mixed in from other states, and its weight in the filled states and at the Fermi level depends much on the projection.", "These states are calculated without spin–orbit coupling, which would split At 6p, Cs 5p, Th 5f and Th 6d.", "The remaining notes are on the crystal's structure and ground state.", "Nearly all the compounds of At from which the hull is built are copies of like elements' compounds, so a missing competing phase is likelier than usual.", "Spin–orbit coupling, left out unless a result names it, is strong in At. In our r²SCAN tests it raised four astatides' formation energies by 0.2 eV per At atom, lowered KAtF₄'s by as much, and narrowed the astatides' gaps by up to 0.9 eV.", "r²SCAN+rVV10 can give a metal moments that are too large, or that the real one lacks, and can choose the wrong order."], "caution": "The crystal's structure or ground state is in some doubt; see the notes after the results.", "structure": {"cell": {"a": 9.21, "c": 13.007}, "sites": [["Cs", "4i", 0, 0.5, 0.2321], ["K", "1a", 0, 0, 0], ["K", "1d", 0.5, 0.5, 0.5], ["Th", "1b", 0, 0, 0.5], ["Th", "1c", 0.5, 0.5, 0], ["At", "2g", 0, 0, 0.2556], ["At", "2h", 0.5, 0.5, 0.2437], ["At", "4j", 0.2549, 0.2549, 0], ["At", "4k", 0.2435, 0.2435, 0.5]], "relaxed_in": "r²SCAN+rVV10", "starting_structure": "a guess, made by putting other elements into another crystal's structure, with its cell estimated from like compounds, by learned potentials and a fit to DFT's volumes"}, "values": {"filled_shells": {"Cs 5p": {"electrons_per_atom": 6.0, "centre_eV": -11.35, "lower_mark_eV": -11.4, "upper_mark_eV": -11.3}, "K 3p": {"electrons_per_atom": 5.8, "centre_eV": -16.15, "lower_mark_eV": -16.7, "upper_mark_eV": -16.0}, "Th 6d": {"electrons_per_atom": 2.7, "centre_eV": -3.93, "lower_mark_eV": -9.7, "upper_mark_eV": -0.1}, "Th 5f": {"electrons_per_atom": 0.5, "centre_eV": -4.0, "lower_mark_eV": -4.4, "upper_mark_eV": -3.2}, "At 6p": {"electrons_per_atom": 5.4, "centre_eV": -4.39, "lower_mark_eV": -5.3, "upper_mark_eV": -3.6}}, "states_at_the_fermi_level_per_eV_per_atom": 0.55, "mean_states_per_eV_per_atom_in_ranges_from_the_fermi_level": {"−1.5 to 0 eV": 0.067, "−0.3 to 0 eV": 0.29, "0 to 0.3 eV": 0.99, "0 to 1.5 eV": 1.38}, "shares_at_the_fermi_level_percent": {"Th 6d": 67, "At 6p": 11, "Th 5f": 10, "the rest": 12}, "states_at_the_fermi_level_per_eV_per_atom_of_its_element": {"Th 6d": 3.67, "Th 5f": 0.55, "At 6p": 0.099}}, "ground_state": {"method": "r²SCAN+rVV10", "program": "our DFT code", "energy_above_hull_meV_per_atom": 170, "magnetic_order": "ferromagnetic", "kind_of_order_is_decided_in_this_method": false}, "notes_on_the_results": {"notes": ["Energies are from the Fermi level, and states are counted down to −12 eV, or −17 for Cs 5p, K 3p, Th 6d and At 6p. A shell may have gaps between its marks, so its centre is a mean and needn't be a level. Weight in a distant band can pull a mark far out, and the centre too.", "Within 1.5 eV of the Fermi level the density of states, per eV and atom and averaged over about 0.1 eV, is highest (3.73) at +0.55 eV. It stays above half of that from +0.28 to +0.72 eV. Unaveraged, it is under 0.002, as in a gap or a very light band, from about −3.28 to −0.48 eV.", "The remaining notes are on the crystal's structure and ground state.", "The crystal's relaxation began in space group Fm-3m with 10 atoms in the primitive cell, and didn't keep that symmetry.", "The magnetic order is undecided, since no other order was obtained on this structure.", "Spin–orbit coupling takes the ground state's density of states at the Fermi level from 0.55 to 0.42 per eV per atom."]}, "run_times": {"this_property": ["Our DFT code, r²SCAN+rVV10 single point with density of states (20 atoms, 48 k-points, 245-point k-mesh for the density of states, spin-polarised): 5.5 min on 16 vCPUs (Intel Xeon)."]}}